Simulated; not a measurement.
{"formula": "Fr2Rb3AtO6", "space_group": "C2/m", "property": "band gap", "method": {"name": "HSE06, without phonons or spin–orbit coupling, but for the values that name the coupling", "program": "dft", "known_error": "In our tests on 150 semiconductors to which it gave 1 to 4 eV, HSE06 missed the measured gap by 0.3 eV on average, and was up to about 1 eV too narrow in ionic ones."}, "notes": ["The change that spin–orbit coupling makes to the gap is from HSE06 made self-consistent with it.", "The remaining notes are on the crystal's structure and ground state.", "Nearly all the compounds of At and Fr from which the hull is built are copies of like elements' compounds, so a missing competing phase is likelier than usual.", "Spin–orbit coupling, left out unless a result names it, is strong in At. In our r²SCAN tests it raised four astatides' formation energies by 0.2 eV per At atom, lowered KAtF₄'s by as much, and narrowed the astatides' gaps by up to 0.9 eV."], "values": {"band_gap_eV": 2.46, "gap_type": "direct", "valence_top_at": "Γ", "conduction_bottom_at": "Γ", "least_direct_gap_eV": 2.46, "band_gap_with_spin_orbit_eV": 2.48, "least_direct_gap_with_spin_orbit_eV": 2.48}, "structure": {"cell": {"a": 6.938, "b": 11.907, "c": 6.97, "beta": 112.59}, "sites": [["Fr", "4g", 0, 0.3229, 0], ["Rb", "2a", 0, 0, 0], ["Rb", "4h", 0, 0.1653, 0.5], ["At", "2d", 0, 0.5, 0.5], ["O", "4i", 0.3307, 0, 0.681], ["O", "8j", 0.1895, 0.3799, 0.6829]], "relaxed_in": "r²SCAN", "starting_structure": "a guess, made by putting other elements into another crystal's structure, with its cell estimated from like compounds, by learned potentials and a fit to DFT's volumes"}, "ground_state": {"method": "r²SCAN", "program": "dft", "energy_above_hull_meV_per_atom": 0, "band_gap_eV": 1.45, "band_gap_with_spin_orbit_eV": 1.49, "magnetic_order": "none"}, "run_times": {"this_property": ["HSE06 single point with band energies (12 atoms, 63 k-points, bands at 5 k-points): 45 s on 32 vCPUs (Intel Xeon).", "HSE06 single point with band energies (12 atoms, 20 k-points, bands at 1 k-point): 8 s on 16 vCPUs (AMD EPYC).", "HSE06+SOC single point with band energies (12 atoms, 20 k-points, bands at 1 k-point): 7.0 min on 32 vCPUs (Intel Xeon).", "Together these used 4.2 vCPU-hours."]}}